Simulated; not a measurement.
{"material": "R-3m RbTbSe₂(10-14) on P2/c InNbO₄(110)", "family": "junctions of semiconductors and insulators", "design": {"substrate": "InNbO4", "film": "RbTbSe2", "fit": 1}, "method": "One abrupt interface between two stoichiometric slabs in vacuum, at 0 K, with the film strained to the substrate. Indices are on the axes of each space group's standard setting. Each crystal was relaxed beforehand in r²SCAN+rVV10 in VASP. The learned potential PET-MAD ranked its faces and endings, and with D3 chose the arrangement, and but for magnetic metals and some other magnets set the film's thinning and inner displacements and each slab's far face, which DFT holds as they are. r²SCAN+rVV10 in our DFT code (PAW, 480 eV, dipole correction) relaxed up to 6 Å on each side of the interface, and the same atoms of each slab alone, for up to three pairs of endings. The values are those of the pair with the highest work of separation less the cost of its two cuts, which is the potential's less what the bare slabs gain in DFT. Band edges are those of the unstrained bulk crystals in HSE06, plus any spin–orbit shift from r²SCAN in VASP, lined up by the atoms' potentials in each slab's middle, and followed to the interface along any field there.", "check_against_measurements": {"summary": "The valence offsets were compared with published measurements on 103 pairs, whatever face was measured, and the conduction offsets on 40, many of them derived from measured gaps. They were 0.91 and 0.93 eV off (root mean square). Half of the valence offsets were within 0.38 eV, but 19 missed by over 1 eV, and the worst by 3.9 eV. Sorted afterwards, those with a face that is said to be made neutral by a partly filled plane, or with a warning of a field, did no better than predicting no change, and those with a gap of over 6 eV were about 1.2 eV off. The work and the dipole are unchecked. About a fifth of the library was added after this comparison: most of its magnets, ordered alloys and semimetals, every crystal of over 24 atoms, and those with Pr, Nd or a noble gas.", "properties": {"valence offset": {"bar": "missed, with a mean error in a change of 0.92 eV, against a bar of 0.35 and 1.76 for predicting no change", "least_change_taken_as_resolved": "0.95 eV"}, "conduction offset": {"bar": "missed, with a mean error in a change of 0.70 eV, against a bar of 0.35 and 1.42 for predicting no change", "least_change_taken_as_resolved": "0.95 eV"}}}, "known_limit": "Where our DFT code holds a lanthanide's 4f shell in the core, it uses pslibrary's PAW files with an added f projector. That projector was set by agreement with VASP, so a repeat in VASP isn't wholly independent.", "warnings": ["The 4f electrons of Tb are held in the core, as for a trivalent atom, by pslibrary's PAW files with an added f projector that was set by agreement with VASP.", "Nothing tests how far the two crystals would react in time, or whether this interface could be grown. Other faces, endings or oxygen contents can give very different values."], "caution": "Some of these results are doubtful; see the notes after them.", "substrate": {"formula": "InNbO4", "space_group": "P2/c", "lattice_lengths_A": [4.849, 5.783, 5.146], "face": "(110)", "cells_in_the_ending": 1, "outer_planes_before_relaxing": "InNbO₂, O₂ at 0.8 Å, O₂ at 2.0 Å, InNbO₂ at 2.7 Å", "on_the_relaxed_bare_face": "each element's outermost atom lies at a depth of 0.0 Å for O, 0.6 Å for In and 0.7 Å for Nb", "hse06_gap_eV": 4.87, "r2scan_rvv10_gap_without_spin_orbit_coupling_eV": 3.82, "spin_orbit_coupling_included": true, "bare_ionisation_energy_eV": 8.07, "bare_electron_affinity_eV": 3.2}, "film": {"formula": "RbTbSe2", "space_group": "R-3m", "lattice_lengths_A": [4.215, 4.215, 23.7], "face": "(10-14)", "cells_in_the_ending": 1, "outer_planes_before_relaxing": "RbTbSe, Se at 0.4 Å", "on_the_relaxed_bare_face": "each element's outermost atom lies at a depth of 0.0 Å for Rb, 0.0 Å for Se and 0.5 Å for Tb", "note": "The lattice lengths are the unstrained crystal's, and the bare levels the strained film's.", "hse06_gap_eV": 2.54, "r2scan_rvv10_gap_without_spin_orbit_coupling_eV": 2.22, "spin_orbit_coupling_included": true, "bare_ionisation_energy_eV": 4.83, "bare_electron_affinity_eV": 2.29}, "fit": "3 cells of RbTbSe₂(10-14) on 3 of InNbO₄(110), with [20-2-1] along [1-1-1], in 116.5 Å² and 252 atoms; the film is strained by +1.3% and −2.0% in the plane and +0.4% along its normal", "values": {"valence_offset_eV": 3.09, "conduction_offset_eV": 0.76, "work_of_separation_J_per_m2": 0.68, "shortest_distance_across_A": 2.23, "interface_dipole_eV": -0.15, "alignment": "staggered (type II), with the lower conduction edge in InNbO₄ and the higher valence edge in RbTbSe₂"}, "standard_errors": {}, "definitions": {"valence_offset_eV": "The film's valence edge less the substrate's.", "conduction_offset_eV": "The film's conduction edge less the substrate's.", "work_of_separation_J_per_m2": "The energy to part the interface into two relaxed slabs, with the film still strained.", "shortest_distance_across_A": "The shortest distance between an atom of the substrate and one of the film.", "interface_dipole_eV": "How far joining raises the film's levels against the substrate's, from where a common vacuum level puts them."}, "search": ["the learned potential PET-MAD, with D3's dispersion, relaxed 32 placings, and has a work of separation of 0.73 J/m² for this one", "InNbO₄ ends, before relaxing and in one cell of its face, in InNbO₂, O₂ at 0.8 Å, O₂ at 2.0 Å, InNbO₂ at 2.7 Å", "RbTbSe₂ ends, before relaxing and in one cell of its face, in RbTbSe, Se at 0.4 Å", "the potential has no spin, and was given Y in place of Tb"], "other_endings": [], "bonding": "shortest distance across 2.23 Å (Tb–O, the film's atom first); contacts within 1.17 times their covalent radii and 0.7 Å of both atoms' shortest: Tb–O 1.7 per nm² at 2.23–2.37 Å, Se–In 0.9 per nm² at 2.59 Å, Rb–O 4.3 per nm² at 2.76–3.25 Å, Se–Nb 0.9 per nm² at 2.82 Å, Rb–In 0.9 per nm² at 3.41 Å", "structure": {"cell_A": [[-5.233, 7.547, 0.0], [-10.206, -7.547, 0.0], [0.0, 0.0, 50.4]], "symbols": "O O Nb In O O O O In Nb O O O O Nb In O O O O In Nb O O O O Nb In O O O O In Nb O O O O Nb In O O O O In Nb O O O O Nb In O O O O In Nb O O O O Nb In O O O O In Nb O O O O Nb In O O O O In Nb O O O O Nb In O O O O In Nb O O O O Nb In O O O O In Nb O O O O Nb In O O O O In Nb O O O O Nb In O O O O In Nb O O O O Nb In O O O O In Nb O O O O Nb In O O O O In Nb O O O O Nb In O O O O In Nb O O O O Nb In O O O O In Nb O O Se Rb Tb Se Se Rb Tb Se Se Rb Tb Se Se Rb Tb Se Se Rb Tb Se Se Rb Tb Se Se Rb Tb Se Se Rb Tb Se Se Rb Tb Se Se Rb Tb Se Se Rb Tb Se Se Rb Tb Se Se Rb Tb Se Se Rb Tb Se Se Rb Tb Se Se Rb Tb Se Se Rb Tb Se Se Rb Tb Se", "substrate_atoms": 180, "positions_from_the_learned_potential_A": [[-8.54, 4.56, 6.91], [-9.01, 1.05, 6.85], [-9.02, 2.82, 7.56], [-3.52, -0.96, 7.48], [-5.59, 3.19, 7.96], [-1.66, -0.34, 8.1], [-8.15, 2.55, 9.19], [-4.53, -1.31, 9.28], [-6.31, 3.42, 9.9], [-1.06, -0.36, 9.82], [-5.48, 1.37, 10.08], [-7.24, 5.29, 10.11], [-2.71, 0.0, 10.9], [-9.66, 3.93, 10.96], [-3.64, -1.92, 11.17], [-8.86, 1.82, 11.19], [-5.34, 6.62, 11.69], [-7.1, 2.85, 11.86], [-2.89, -2.03, 12.9], [-9.83, 1.75, 13.05], [-6.35, 6.56, 13.55], [-6.3, 2.77, 13.56], [-5.55, 4.48, 13.77], [-7.26, 0.85, 13.8], [-7.92, 3.1, 14.65], [-4.49, -0.53, 14.68], [-8.88, 1.18, 14.89], [-3.69, -2.6, 14.9], [-5.35, 2.2, 15.41], [-7.15, 5.98, 15.56], [-8.12, 1.09, 16.61], [-4.68, -2.68, 16.76], [-6.35, 2.12, 17.27], [-6.39, 5.88, 17.28], [-5.55, 0.05, 17.48], [-7.34, 3.97, 17.52], [-2.78, -1.33, 18.37], [-9.72, 2.59, 18.4], [-8.96, 4.3, 18.61], [-8.92, 0.51, 18.62], [-5.44, 5.31, 19.12], [-7.15, 1.55, 19.27], [-8.19, 4.15, 20.31], [-9.96, 0.47, 20.46], [-6.45, 5.2, 20.92], [-6.37, 1.43, 20.97], [-5.56, 3.12, 21.15], [-2.18, -0.5, 21.19], [-7.98, 1.79, 22.12], [-4.58, -1.88, 22.04], [-3.81, -0.17, 22.29], [-9.02, 3.62, 22.24], [-5.47, 0.81, 22.83], [-7.16, 4.49, 22.85], [-3.13, -0.35, 23.96], [-9.54, 3.97, 24.26], [-6.56, 0.53, 24.58], [-6.2, 3.92, 24.35], [-6.04, 5.46, 25.34], [-6.97, 2.45, 25.22], [-3.39, 4.56, 6.91], [-3.86, 1.05, 6.85], [-3.87, 2.82, 7.56], [-13.81, -0.96, 7.48], [-10.65, -4.36, 7.96], [-11.95, -0.34, 8.1], [-3.0, 2.55, 9.19], [-4.62, 6.24, 9.28], [-11.37, -4.13, 9.9], [-11.35, -0.36, 9.82], [-10.54, -6.18, 10.08], [-12.3, -2.26, 10.11], [-13.0, 0.0, 10.9], [-4.52, 3.93, 10.96], [-13.93, -1.92, 11.17], [-3.72, 1.82, 11.19], [-10.4, -0.93, 11.69], [-12.16, -4.7, 11.86], [-13.18, -2.03, 12.9], [-4.68, 1.75, 13.05], [-11.41, -0.99, 13.55], [-11.36, -4.78, 13.56], [-10.61, -3.07, 13.77], [-2.11, 0.85, 13.8], [-2.78, 3.1, 14.65], [-14.78, -0.53, 14.68], [-3.73, 1.18, 14.89], [-3.77, 4.94, 14.9], [-10.41, -5.35, 15.41], [-12.21, -1.57, 15.56], [-2.97, 1.09, 16.61], [-4.77, 4.87, 16.76], [-11.41, -5.42, 17.27], [-11.45, -1.66, 17.28], [-0.4, 0.05, 17.48], [-12.4, -3.58, 17.52], [-13.07, -1.33, 18.37], [-4.57, 2.59, 18.4], [-3.82, 4.3, 18.61], [-3.77, 0.51, 18.62], [-10.5, -2.23, 19.12], [-2.0, 1.55, 19.27], [-2.96, 4.24, 20.3], [-4.79, 0.42, 20.44], [-11.43, -2.27, 20.97], [-1.26, 1.45, 21.01], [-10.64, -4.44, 21.34], [-12.49, -0.43, 21.35], [-2.87, 1.74, 22.03], [-4.7, 5.64, 22.12], [-14.21, -0.2, 22.34], [-3.73, 3.63, 22.19], [-10.66, -6.85, 22.97], [-12.26, -2.81, 22.95], [-13.74, -0.24, 24.14], [-4.51, 3.38, 24.06], [-1.27, -0.07, 24.78], [-11.29, -2.67, 24.56], [-11.25, -0.86, 25.12], [-12.16, -3.73, 25.77], [-8.45, -2.99, 6.91], [-8.92, -6.5, 6.85], [-8.93, -4.73, 7.56], [-8.67, -0.96, 7.48], [-10.74, 3.19, 7.96], [-6.81, -0.34, 8.1], [-8.06, -5.0, 9.19], [-9.68, -1.31, 9.28], [-6.23, -4.13, 9.9], [-6.2, -0.36, 9.82], [-10.62, 1.37, 10.08], [-7.15, -2.26, 10.11], [-7.85, 0.0, 10.9], [-9.58, -3.61, 10.96], [-8.79, -1.92, 11.17], [-8.78, -5.73, 11.19], [-5.26, -0.93, 11.69], [-7.01, -4.7, 11.86], [-8.03, -2.03, 12.9], [-9.74, -5.79, 13.05], [-6.26, -0.99, 13.55], [-11.45, 2.77, 13.56], [-5.46, -3.07, 13.77], [-12.4, 0.85, 13.8], [-7.84, -4.45, 14.65], [-9.63, -0.53, 14.68], [-8.79, -6.36, 14.89], [-8.83, -2.6, 14.9], [-10.5, 2.2, 15.41], [-7.06, -1.57, 15.56], [-13.27, 1.09, 16.61], [-9.83, -2.68, 16.76], [-11.49, 2.12, 17.27], [-6.3, -1.66, 17.28], [-10.69, 0.05, 17.48], [-7.26, -3.58, 17.52], [-7.92, -1.33, 18.37], [-9.63, -4.96, 18.4], [-8.88, -3.25, 18.61], [-14.07, 0.51, 18.62], [-5.35, -2.23, 19.12], [-12.29, 1.55, 19.27], [-8.14, -3.34, 20.39], [-9.78, -7.07, 20.55], [-6.36, -2.29, 20.96], [-11.54, 1.45, 20.98], [-10.83, 3.18, 21.22], [-7.37, -0.47, 21.25], [-7.87, -5.75, 22.35], [-9.74, -1.81, 22.15], [-8.96, -0.09, 22.36], [-8.82, -3.84, 22.45], [-10.54, 1.0, 22.82], [-6.96, -2.85, 23.22], [-8.36, -0.27, 24.07], [-9.67, -3.51, 24.33], [-12.02, 0.93, 24.29], [-5.94, -3.09, 24.8], [-5.7, -1.11, 25.47], [-6.61, -4.81, 25.19], [-6.19, 1.51, 43.54], [-6.01, 5.03, 43.55], [-3.43, 1.32, 43.05], [-10.78, -6.59, 43.08], [-3.41, 1.26, 40.29], [-13.41, -2.81, 40.22], [-10.75, -6.65, 40.2], [-6.37, 5.63, 39.98], [-4.01, -1.52, 37.3], [-3.8, 1.91, 37.07], [-6.41, 5.68, 37.07], [-13.79, -2.2, 36.85], [-6.46, 5.72, 34.17], [-11.22, -5.94, 33.95], [-13.83, -2.16, 33.95], [-4.2, 2.53, 33.73], [-7.09, 2.92, 31.09], [-1.57, -1.13, 30.64], [-4.26, 2.57, 30.74], [-11.65, -5.23, 30.6], [-4.43, 2.58, 27.95], [-7.52, 3.59, 27.69], [-5.0, -0.34, 27.56], [-2.01, -0.06, 27.26], [-12.99, -3.52, 43.54], [-12.82, 0.0, 43.55], [-10.24, -3.71, 43.05], [-7.38, -4.08, 43.08], [-10.21, -3.77, 40.29], [-10.01, -0.3, 40.22], [-7.35, -4.13, 40.2], [-13.17, 0.6, 39.98], [-10.81, -6.55, 37.3], [-10.6, -3.12, 37.07], [-13.21, 0.65, 37.07], [-10.39, 0.31, 36.85], [-13.26, 0.69, 34.17], [-7.82, -3.42, 33.95], [-10.43, 0.35, 33.95], [-11.01, -2.5, 33.73], [-13.92, -2.12, 31.09], [-13.69, 1.27, 30.7], [-11.1, -2.42, 30.91], [-8.21, -2.77, 30.78], [-10.99, -2.13, 28.2], [-14.04, -1.52, 26.93], [-11.75, -4.81, 27.64], [-8.99, -5.45, 27.47], [-9.59, -1.0, 43.54], [-9.41, 2.52, 43.55], [-6.83, -1.2, 43.05], [-3.98, -1.56, 43.08], [-6.81, -1.26, 40.29], [-6.61, 2.22, 40.22], [-3.95, -1.62, 40.2], [-9.77, 3.12, 39.98], [-7.41, -4.04, 37.3], [-7.2, -0.61, 37.07], [-9.81, 3.17, 37.07], [-6.98, 2.83, 36.85], [-9.86, 3.21, 34.17], [-4.42, -0.91, 33.95], [-7.03, 2.87, 33.95], [-7.6, 0.01, 33.73], [-10.47, 0.44, 31.11], [-5.03, -3.71, 30.87], [-7.63, 0.1, 30.81], [-4.8, -0.3, 30.53], [-7.73, 0.07, 27.94], [-10.86, 1.06, 27.51], [-8.31, -2.82, 28.04], [-5.51, -3.15, 27.64]], "relaxed_positions_A": [[-8.54, 4.56, 6.91], [-9.01, 1.05, 6.85], [-9.02, 2.82, 7.56], [-3.52, -0.96, 7.48], [-5.59, 3.19, 7.96], [-1.66, -0.34, 8.1], [-8.15, 2.55, 9.19], [-4.53, -1.31, 9.28], [-6.31, 3.42, 9.9], [-1.06, -0.36, 9.82], [-5.48, 1.37, 10.08], [-7.24, 5.29, 10.11], [-2.71, 0.0, 10.9], [-9.66, 3.93, 10.96], [-3.64, -1.92, 11.17], [-8.86, 1.82, 11.19], [-5.34, 6.62, 11.69], [-7.1, 2.85, 11.86], [-2.89, -2.03, 12.9], [-9.83, 1.75, 13.05], [-6.35, 6.56, 13.55], [-6.3, 2.77, 13.56], [-5.55, 4.48, 13.77], [-7.26, 0.85, 13.8], [-7.92, 3.1, 14.65], [-4.49, -0.53, 14.68], [-8.88, 1.18, 14.89], [-3.69, -2.6, 14.9], [-5.35, 2.2, 15.41], [-7.15, 5.98, 15.56], [-8.12, 1.09, 16.61], [-4.68, -2.68, 16.76], [-6.35, 2.12, 17.27], [-6.39, 5.88, 17.28], [-5.55, 0.05, 17.48], [-7.34, 3.97, 17.52], [-2.78, -1.33, 18.37], [-9.72, 2.59, 18.4], [-8.96, 4.3, 18.61], [-8.92, 0.51, 18.62], [-5.44, 5.31, 19.12], [-7.15, 1.55, 19.27], [-8.19, 4.16, 20.3], [-9.96, 0.47, 20.46], [-6.45, 5.22, 20.94], [-6.37, 1.42, 20.98], [-5.57, 3.11, 21.14], [-2.2, -0.48, 21.17], [-7.99, 1.78, 22.11], [-4.55, -1.87, 22.05], [-3.81, -0.15, 22.33], [-9.01, 3.62, 22.25], [-5.48, 0.78, 22.86], [-7.17, 4.51, 22.85], [-3.03, -0.33, 23.95], [-9.54, 3.94, 24.25], [-6.57, 0.56, 24.69], [-6.2, 3.94, 24.35], [-5.94, 5.48, 25.3], [-7.04, 2.49, 25.21], [-3.39, 4.56, 6.91], [-3.86, 1.05, 6.85], [-3.87, 2.82, 7.56], [-13.81, -0.96, 7.48], [-10.65, -4.36, 7.96], [-11.95, -0.34, 8.1], [-3.0, 2.55, 9.19], [-4.62, 6.24, 9.28], [-11.37, -4.13, 9.9], [-11.35, -0.36, 9.82], [-10.54, -6.18, 10.08], [-12.3, -2.26, 10.11], [-13.0, 0.0, 10.9], [-4.52, 3.93, 10.96], [-13.93, -1.92, 11.17], [-3.72, 1.82, 11.19], [-10.4, -0.93, 11.69], [-12.16, -4.7, 11.86], [-13.18, -2.03, 12.9], [-4.68, 1.75, 13.05], [-11.41, -0.99, 13.55], [-11.36, -4.78, 13.56], [-10.61, -3.07, 13.77], [-2.11, 0.85, 13.8], [-2.78, 3.1, 14.65], [-14.78, -0.53, 14.68], [-3.73, 1.18, 14.89], [-3.77, 4.94, 14.9], [-10.41, -5.35, 15.41], [-12.21, -1.57, 15.56], [-2.97, 1.09, 16.61], [-4.77, 4.87, 16.76], [-11.41, -5.42, 17.27], [-11.45, -1.66, 17.28], [-0.4, 0.05, 17.48], [-12.4, -3.58, 17.52], [-13.07, -1.33, 18.37], [-4.57, 2.59, 18.4], [-3.82, 4.3, 18.61], [-3.77, 0.51, 18.62], [-10.5, -2.23, 19.12], [-2.0, 1.55, 19.27], [-2.97, 4.23, 20.29], [-4.8, 0.41, 20.45], [-11.43, -2.28, 20.99], [-1.26, 1.45, 21.02], [-10.64, -4.43, 21.33], [-12.5, -0.43, 21.32], [-2.88, 1.75, 22.03], [-4.7, 5.63, 22.12], [-14.2, -0.2, 22.33], [-3.74, 3.64, 22.2], [-10.65, -6.82, 22.93], [-12.27, -2.81, 22.95], [-13.78, -0.22, 24.13], [-4.55, 3.3, 24.04], [-1.17, -0.04, 24.81], [-11.32, -2.68, 24.59], [-11.29, -0.87, 25.12], [-12.21, -3.78, 25.72], [-8.45, -2.99, 6.91], [-8.92, -6.5, 6.85], [-8.93, -4.73, 7.56], [-8.67, -0.96, 7.48], [-10.74, 3.19, 7.96], [-6.81, -0.34, 8.1], [-8.06, -5.0, 9.19], [-9.68, -1.31, 9.28], [-6.23, -4.13, 9.9], [-6.2, -0.36, 9.82], [-10.62, 1.37, 10.08], [-7.15, -2.26, 10.11], [-7.85, 0.0, 10.9], [-9.58, -3.61, 10.96], [-8.79, -1.92, 11.17], [-8.78, -5.73, 11.19], [-5.26, -0.93, 11.69], [-7.01, -4.7, 11.86], [-8.03, -2.03, 12.9], [-9.74, -5.79, 13.05], [-6.26, -0.99, 13.55], [-11.45, 2.77, 13.56], [-5.46, -3.07, 13.77], [-12.4, 0.85, 13.8], [-7.84, -4.45, 14.65], [-9.63, -0.53, 14.68], [-8.79, -6.36, 14.89], [-8.83, -2.6, 14.9], [-10.5, 2.2, 15.41], [-7.06, -1.57, 15.56], [-13.27, 1.09, 16.61], [-9.83, -2.68, 16.76], [-11.49, 2.12, 17.27], [-6.3, -1.66, 17.28], [-10.69, 0.05, 17.48], [-7.26, -3.58, 17.52], [-7.92, -1.33, 18.37], [-9.63, -4.96, 18.4], [-8.88, -3.25, 18.61], [-14.07, 0.51, 18.62], [-5.35, -2.23, 19.12], [-12.29, 1.55, 19.27], [-8.14, -3.34, 20.36], [-9.8, -7.08, 20.53], [-6.35, -2.28, 21.0], [-11.54, 1.45, 20.99], [-10.82, 3.18, 21.2], [-7.38, -0.47, 21.23], [-7.87, -5.75, 22.33], [-9.73, -1.81, 22.14], [-8.97, -0.08, 22.37], [-8.82, -3.83, 22.48], [-10.57, 0.97, 22.83], [-6.96, -2.84, 23.17], [-8.33, -0.26, 24.06], [-9.69, -3.5, 24.34], [-12.05, 0.93, 24.33], [-5.93, -3.07, 24.77], [-5.65, -1.12, 25.41], [-6.66, -4.77, 25.15], [-6.22, 1.48, 43.46], [-6.04, 5.0, 43.47], [-3.46, 1.28, 42.97], [-10.81, -6.63, 43.0], [-3.44, 1.22, 40.21], [-13.44, -2.85, 40.14], [-10.78, -6.68, 40.12], [-6.4, 5.6, 39.9], [-4.04, -1.56, 37.21], [-3.82, 1.88, 36.99], [-6.44, 5.65, 36.99], [-13.82, -2.24, 36.77], [-6.49, 5.69, 34.09], [-11.25, -5.97, 33.87], [-13.86, -2.2, 33.87], [-4.23, 2.49, 33.65], [-7.12, 2.88, 30.99], [-1.6, -1.18, 30.66], [-4.28, 2.54, 30.7], [-11.67, -5.27, 30.52], [-4.46, 2.52, 27.85], [-7.54, 3.58, 27.69], [-4.95, -0.37, 27.54], [-1.99, -0.16, 27.26], [-13.02, -3.55, 43.46], [-12.84, -0.03, 43.47], [-10.27, -3.75, 42.97], [-7.41, -4.11, 43.0], [-10.24, -3.81, 40.21], [-10.04, -0.33, 40.14], [-7.38, -4.17, 40.12], [-13.2, 0.57, 39.9], [-10.84, -6.59, 37.21], [-10.63, -3.16, 36.99], [-13.24, 0.62, 36.99], [-10.41, 0.28, 36.77], [-13.29, 0.66, 34.09], [-7.85, -3.46, 33.87], [-10.46, 0.32, 33.87], [-11.04, -2.54, 33.65], [-13.94, -2.16, 30.96], [-13.72, 1.23, 30.64], [-11.12, -2.46, 30.84], [-8.22, -2.82, 30.67], [-10.99, -2.2, 28.09], [-14.08, -1.57, 27.07], [-11.79, -4.88, 27.61], [-9.03, -5.54, 27.3], [-9.62, -1.04, 43.46], [-9.44, 2.48, 43.47], [-6.86, -1.23, 42.97], [-4.01, -1.59, 43.0], [-6.84, -1.29, 40.21], [-6.64, 2.19, 40.14], [-3.98, -1.65, 40.12], [-9.8, 3.08, 39.9], [-7.44, -4.07, 37.21], [-7.23, -0.64, 36.99], [-9.84, 3.13, 36.99], [-7.01, 2.79, 36.77], [-9.89, 3.17, 34.09], [-4.45, -0.94, 33.87], [-7.06, 2.84, 33.87], [-7.63, -0.02, 33.65], [-10.49, 0.4, 30.99], [-5.05, -3.76, 30.83], [-7.66, 0.06, 30.76], [-4.82, -0.35, 30.45], [-7.72, 0.01, 27.79], [-10.86, 1.01, 27.53], [-8.33, -2.88, 27.94], [-5.52, -3.19, 27.56]], "largest_force_eV_per_A": 0.044}, "notes_on_the_results": {"warnings": ["The joined cell has rearranged, moving an atom of O in InNbO₄ by 1.4 Å, and another search could end elsewhere.", "The crystals have begun to react or mix, and the values include that. These atoms have lost at least half of their shortest bonds to their own crystal, and are bonded to the other: 1 O of InNbO₄ (from In to Tb)."]}, "run_times": ["structure search with the learned potential PET-MAD and D3 (252 atoms): 800 s on 16 vCPUs (AMD EPYC).", "r²SCAN+rVV10 potentials and edges of a bulk crystal in our DFT code, 2 runs (4 to 12 atoms): 6 to 7 s each on 16 vCPUs (AMD EPYC).", "HSE06 band edges of a bulk crystal in our DFT code (12 atoms): 10 s on 16 vCPUs (AMD EPYC).", "HSE06 band edges of a bulk crystal in our DFT code (4 atoms): 34 s on 16 vCPUs (AMD EPYC).", "r²SCAN+rVV10 relaxation of a slab in our DFT code, 3 runs (72 to 252 atoms): 138 to 1,317 s each on 16 vCPUs (Intel Xeon).", "r²SCAN+rVV10 single point of a slab in our DFT code, 3 runs (72 to 252 atoms): 93 to 586 s each on 16 vCPUs (Intel Xeon)."]}